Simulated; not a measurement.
{"material": "Fm-3m TaN(100) on Imma MgB₇(010)", "family": "metals on semiconductors and insulators", "design": {"substrate": "MgB7", "film": "TaN Fm-3m", "fit": 1}, "method": "One abrupt interface between two stoichiometric slabs in vacuum, at 0 K, with the film strained to the substrate. Indices are on the axes of each space group's standard setting. Each crystal was relaxed beforehand in r²SCAN+rVV10 in VASP. The learned potential PET-MAD ranked its faces and endings, and with D3 chose the arrangement, and but for magnetic metals and some other magnets set the film's thinning and inner displacements and each slab's far face, which DFT holds as they are. r²SCAN+rVV10 in our DFT code (PAW, 480 eV, dipole correction) relaxed up to 6 Å on each side of the interface, and the same atoms of each slab alone, for up to three pairs of endings. The values are those of the pair with the highest work of separation less the cost of its two cuts, which is the potential's less what the bare slabs gain in DFT. Band edges are those of the unstrained bulk crystals in HSE06, plus any spin–orbit shift from r²SCAN in VASP, lined up by the atoms' potentials in each slab's middle, and followed to the interface along any field there.", "check_against_measurements": {"summary": "The barriers were compared with published measurements on 249 pairs, whatever face was measured and with a pair's two barriers related by its measured gap, and were 0.45 eV off for electrons and 0.53 for holes (root mean square), with the largest misses on wide gaps. Their differences between two substrates under one metal beat predicting none, though for electrons only narrowly without the gaps of over 5 eV, but those between two metals on one substrate didn't: they were 0.44 eV off against 0.38, though 70% of those measured at 0.2 eV or more had the right sign. The works were compared with those of 62 pairs, mostly from liquid drops on ceramics or glass and then raised by 28% (the median by which the solid metals' calculated surface energies exceed their liquids' measured surface tensions), and were 0.76 J/m² too high on average, most of all on nitrides, SiC and diamond, and their differences were worse than predicting none (1.04 against 0.54 J/m²). The dipole is unchecked. Where two metals' barriers were calculated to differ by 0.65 eV or more, the measured difference was typically a third of that, so a ranking of metals is the calculation's, and may not hold in real contacts. The 25 electron barriers that were calculated at 0.6 eV or less, with 1.5 eV or more for holes, were 0.5 eV too low on average. About a fifth of the library was added after this comparison: most of its magnets, ordered alloys and semimetals, every crystal of over 24 atoms, and those with Pr, Nd or a noble gas. Eleven electron barriers with those metals, seven of them Cr's, were then 0.77 eV off, or 0.43 without Cr on BN, which was 2.2 eV too low. Three more were stopped unfinished.", "properties": {"electron barrier": {"bar": "missed, with an error in a change of substrate of 0.63 eV, against a bar of 0.40 and 1.31 for predicting no change", "least_change_taken_as_resolved": "0.65 eV"}, "hole barrier": {"bar": "missed, with an error in a change of substrate of 0.80 eV, against a bar of 0.40 and 1.71 for predicting no change", "least_change_taken_as_resolved": "0.8 eV"}}, "failed": {"a barrier's change between two metals on one substrate": "an error of 0.44 eV, against a bar of 0.40 and 0.38 for predicting no change", "work of separation": "an error in a change of 1.04 J/m², against a bar of 0.45 and 0.54 for predicting no change"}}, "known_limit": "Against measurements of liquid metals on crystals with a gap, this method's works of separation did worse than predicting no change. They are those of ideal, clean faces, and can be many times the measured ones, above all on diamond, SiC and nitrides. Our DFT code often warns that a k-mesh, which is shifted off Γ, lacks the crystal's symmetry. For 107 bulk crystals with that warning, the HSE06 gaps were within 0.1 eV of VASP's. Its effect on the slabs is untested.", "warnings": ["Only those faces of MgB₇ that have small cells were tried, so it may have one of lower energy.", "Nothing tests how far the two crystals would react in time, or whether this interface could be grown. Other faces, endings or oxygen contents can give very different values."], "caution": "Some of these results are doubtful; see the notes after them.", "substrate": {"formula": "MgB7", "space_group": "Imma", "lattice_lengths_A": [5.954, 10.416, 8.092], "face": "(010)", "cells_in_the_ending": 1, "outer_planes_before_relaxing": "Mg₂, B₄ at 1.0 Å, B₁₀ at 1.8 Å (the cut goes through a plane of Mg₄, and leaves it partly filled, with Mg₂)", "on_the_relaxed_bare_face": "each element's outermost atom lies at a depth of 0.0 Å for Mg and 1.5 Å for B", "hse06_gap_eV": 2.15, "r2scan_rvv10_gap_without_spin_orbit_coupling_eV": 1.67, "spin_orbit_coupling_included": false, "bare_ionisation_energy_eV": 4.62, "bare_electron_affinity_eV": 2.46}, "film": {"formula": "TaN", "space_group": "Fm-3m", "lattice_lengths_A": [4.389, 4.389, 4.389], "face": "(100)", "cells_in_the_ending": 1, "outer_planes_before_relaxing": "TaN, TaN at 2.2 Å", "on_the_relaxed_bare_face": "each element's outermost atom lies at a depth of 0.0 Å for N and 0.4 Å for Ta", "note": "The lattice lengths are the unstrained crystal's, and the bare levels the strained film's.", "bare_work_function_eV": 3.08}, "fit": "10 cells of TaN(100) on 2 of MgB₇(010), with [011] along [100], in 96.4 Å² and 376 atoms; the film is strained by +4.3% and −4.1% in the plane and +0.3% along its normal", "values": {"electron_barrier_eV": 1.35, "hole_barrier_eV": 0.81, "work_of_separation_J_per_m2": 1.9, "shortest_distance_across_A": 1.97, "interface_dipole_eV": -0.73}, "standard_errors": {}, "definitions": {"electron_barrier_eV": "The substrate's conduction edge less the Fermi level.", "hole_barrier_eV": "The Fermi level less the substrate's valence edge.", "work_of_separation_J_per_m2": "The energy to part the interface into two relaxed slabs, with the film still strained.", "shortest_distance_across_A": "The shortest distance between an atom of the substrate and one of the film.", "interface_dipole_eV": "How far joining raises the film's levels against the substrate's, from where a common vacuum level puts them."}, "search": ["the learned potential PET-MAD, with D3's dispersion, relaxed 32 placings, and has a work of separation of 1.79 J/m² for this one", "MgB₇ ends, before relaxing and in one cell of its face, in Mg₂, B₄ at 1.0 Å, B₁₀ at 1.8 Å (the cut goes through a plane of Mg₄, and leaves it partly filled, with Mg₂)", "TaN ends, before relaxing and in one cell of its face, in TaN, TaN at 2.2 Å"], "other_endings": [], "bonding": "shortest distance across 1.97 Å (N–Mg, the film's atom first); contacts within 1.17 times their covalent radii and 0.7 Å of both atoms' shortest: N–Mg 2.1 per nm² at 1.97–2.14 Å, Ta–B 5.2 per nm² at 2.47–2.81 Å, Ta–Mg 5.2 per nm² at 2.70–2.89 Å", "structure": {"cell_A": [[5.954, 0.0, 0.0], [0.0, 16.185, 0.0], [0.0, 0.0, 48.0]], "symbols": "Mg Mg B B B B B B B B B B B B B B B B B B B B B B B B B B B B Mg Mg Mg Mg B B B B B B B B B B B B B B B B B B B B B B B B B B B B Mg Mg Mg Mg B B B B B B B B B B B B B B B B B B B B B B B B B B B B Mg Mg Mg Mg B B B B B B B B B B B B B B B B B B B B B B B B B B B B Mg Mg Mg Mg B B B B B B B B B B B B B B B B B B B B B B B B B B B B Mg Mg Mg Mg B B B B B B B B B B B B B B B B B B B B B B B B B B B B Mg Mg Mg Mg B B B B B B B B B B B B B B B B B B B B B B B B B B B B Mg Mg Mg Mg B B B B B B B B B B B B B B B B B B B B B B B B B B B B Mg Mg Ta N Ta N Ta N Ta N Ta N Ta N Ta N Ta N Ta N Ta N Ta N Ta N Ta N Ta N Ta N Ta N Ta N Ta N Ta N Ta N Ta N Ta N Ta N Ta N Ta N Ta N Ta N Ta N Ta N Ta N Ta N Ta N Ta N Ta N Ta N Ta N Ta N Ta N Ta N Ta N Ta N Ta N Ta N Ta N Ta N Ta N Ta N Ta N Ta N Ta N Ta N Ta N Ta N Ta N Ta N Ta N Ta N Ta N Ta N Ta N", "substrate_atoms": 256, "positions_from_the_learned_potential_A": [[4.5, 1.99, 7.09], [5.93, 5.22, 7.56], [3.0, 4.26, 8.07], [5.94, 7.85, 8.0], [2.96, 0.98, 8.46], [0.03, 3.06, 8.31], [2.97, 2.67, 8.76], [0.03, 1.39, 8.76], [4.45, 3.7, 8.89], [1.46, 0.35, 8.85], [1.52, 3.7, 8.86], [4.5, 0.35, 8.85], [3.91, 5.39, 9.06], [0.95, 6.78, 9.07], [2.05, 5.39, 9.05], [5.01, 6.77, 9.08], [2.05, 2.72, 10.36], [5.03, 1.33, 10.35], [3.91, 2.72, 10.37], [0.93, 1.33, 10.34], [1.52, 4.41, 10.52], [4.48, 7.73, 10.52], [4.45, 4.41, 10.53], [1.47, 7.73, 10.52], [2.98, 5.47, 10.57], [0.0, 6.68, 10.58], [2.98, 7.17, 11.21], [0.0, 4.97, 11.2], [2.98, 3.84, 11.42], [0.0, 0.2, 11.42], [1.49, 6.07, 12.29], [4.47, 6.07, 12.29], [2.98, 1.1, 12.29], [0.0, 2.95, 12.29], [0.0, 0.2, 13.16], [2.98, 3.85, 13.16], [0.0, 4.98, 13.41], [2.98, 7.16, 13.41], [0.0, 6.67, 14.03], [2.98, 5.47, 14.03], [1.47, 7.73, 14.08], [4.45, 4.41, 14.08], [4.48, 7.73, 14.08], [1.51, 4.41, 14.08], [0.93, 1.32, 14.22], [3.9, 2.72, 14.22], [5.03, 1.32, 14.22], [2.05, 2.72, 14.22], [5.03, 6.77, 15.56], [2.05, 5.37, 15.56], [0.93, 6.77, 15.56], [3.9, 5.37, 15.56], [4.48, 0.36, 15.71], [1.51, 3.68, 15.71], [1.47, 0.36, 15.71], [4.45, 3.68, 15.71], [0.0, 1.43, 15.75], [2.98, 2.62, 15.75], [0.0, 3.11, 16.37], [2.98, 0.93, 16.37], [0.0, 7.89, 16.62], [2.98, 4.24, 16.62], [4.47, 2.02, 17.49], [1.49, 2.02, 17.49], [0.0, 5.14, 17.49], [2.98, 7.0, 17.49], [2.98, 4.24, 18.37], [0.0, 7.89, 18.37], [2.98, 0.93, 18.62], [0.0, 3.11, 18.62], [2.98, 2.62, 19.24], [0.0, 1.43, 19.24], [4.45, 3.68, 19.28], [1.47, 0.36, 19.28], [1.51, 3.68, 19.28], [4.48, 0.36, 19.28], [3.9, 5.37, 19.43], [0.93, 6.77, 19.43], [2.05, 5.37, 19.43], [5.03, 6.77, 19.43], [2.05, 2.72, 20.76], [5.03, 1.32, 20.76], [3.9, 2.72, 20.76], [0.93, 1.32, 20.76], [1.51, 4.41, 20.91], [4.48, 7.73, 20.91], [4.45, 4.41, 20.91], [1.47, 7.73, 20.91], [2.98, 5.47, 20.96], [0.0, 6.67, 20.96], [2.98, 7.16, 21.58], [0.0, 4.98, 21.58], [2.98, 3.85, 21.83], [0.0, 0.2, 21.83], [1.49, 6.07, 22.7], [4.47, 6.07, 22.7], [2.98, 1.1, 22.7], [0.0, 2.95, 22.7], [0.0, 0.19, 23.56], [2.98, 3.84, 23.53], [5.95, 4.97, 23.74], [2.98, 7.17, 23.77], [5.95, 6.65, 24.4], [2.98, 5.46, 24.38], [1.47, 7.72, 24.45], [4.44, 4.4, 24.43], [4.49, 7.72, 24.46], [1.5, 4.4, 24.42], [0.94, 1.32, 24.59], [3.9, 2.71, 24.59], [5.02, 1.32, 24.59], [2.05, 2.71, 24.58], [5.04, 6.71, 25.91], [2.04, 5.33, 25.86], [0.92, 6.71, 25.9], [3.92, 5.32, 25.87], [4.5, 0.41, 26.12], [1.52, 3.71, 26.04], [1.47, 0.4, 26.09], [4.42, 3.68, 26.06], [5.93, 1.44, 26.12], [3.01, 2.64, 26.14], [5.92, 3.12, 26.4], [3.03, 1.04, 26.8], [0.02, 7.77, 27.07], [2.97, 4.22, 27.02], [1.45, 2.18, 27.7], [2.99, 6.84, 27.2], [4.5, 10.08, 7.09], [5.93, 13.31, 7.56], [3.0, 12.35, 8.07], [5.94, 15.95, 8.0], [2.96, 9.08, 8.46], [0.03, 11.16, 8.31], [2.97, 10.76, 8.76], [0.03, 9.48, 8.76], [4.45, 11.79, 8.89], [1.46, 8.45, 8.85], [1.52, 11.79, 8.86], [4.5, 8.44, 8.85], [3.91, 13.48, 9.06], [0.95, 14.87, 9.07], [2.05, 13.48, 9.05], [5.01, 14.87, 9.08], [2.05, 10.81, 10.36], [5.03, 9.42, 10.35], [3.91, 10.81, 10.37], [0.93, 9.42, 10.34], [1.52, 12.5, 10.52], [4.48, 15.83, 10.52], [4.45, 12.5, 10.53], [1.47, 15.82, 10.52], [2.98, 13.56, 10.57], [0.0, 14.77, 10.58], [2.98, 15.26, 11.21], [0.0, 13.06, 11.2], [2.98, 11.93, 11.42], [0.0, 8.3, 11.42], [1.49, 14.16, 12.29], [4.47, 14.16, 12.29], [2.98, 9.19, 12.29], [0.0, 11.04, 12.29], [0.0, 8.29, 13.16], [2.98, 11.94, 13.16], [0.0, 13.07, 13.41], [2.98, 15.25, 13.41], [0.0, 14.76, 14.03], [2.98, 13.57, 14.03], [1.47, 15.82, 14.08], [4.45, 12.5, 14.08], [4.48, 15.82, 14.08], [1.51, 12.5, 14.08], [0.93, 9.41, 14.22], [3.9, 10.82, 14.22], [5.03, 9.41, 14.22], [2.05, 10.82, 14.22], [5.03, 14.86, 15.56], [2.05, 13.46, 15.56], [0.93, 14.86, 15.56], [3.9, 13.46, 15.56], [4.48, 8.45, 15.71], [1.51, 11.78, 15.71], [1.47, 8.45, 15.71], [4.45, 11.78, 15.71], [0.0, 9.52, 15.75], [2.98, 10.71, 15.75], [0.0, 11.21, 16.37], [2.98, 9.03, 16.37], [0.0, 15.99, 16.62], [2.98, 12.34, 16.62], [4.47, 10.12, 17.49], [1.49, 10.12, 17.49], [0.0, 13.24, 17.49], [2.98, 15.09, 17.49], [2.98, 12.34, 18.37], [0.0, 15.99, 18.37], [2.98, 9.03, 18.62], [0.0, 11.21, 18.62], [2.98, 10.71, 19.24], [0.0, 9.52, 19.24], [4.45, 11.78, 19.28], [1.47, 8.45, 19.28], [1.51, 11.78, 19.28], [4.48, 8.45, 19.28], [3.9, 13.46, 19.43], [0.93, 14.86, 19.43], [2.05, 13.46, 19.43], [5.03, 14.86, 19.43], [2.05, 10.82, 20.76], [5.03, 9.41, 20.76], [3.9, 10.82, 20.76], [0.93, 9.41, 20.76], [1.51, 12.5, 20.91], [4.48, 15.82, 20.91], [4.45, 12.5, 20.91], [1.47, 15.82, 20.91], [2.98, 13.57, 20.96], [0.0, 14.76, 20.96], [2.98, 15.25, 21.58], [0.0, 13.07, 21.58], [2.98, 11.94, 21.83], [0.0, 8.29, 21.83], [1.49, 14.16, 22.7], [4.47, 14.16, 22.7], [2.98, 9.19, 22.7], [0.0, 11.04, 22.7], [0.0, 8.3, 23.56], [2.97, 11.94, 23.6], [5.95, 13.06, 23.81], [2.98, 15.26, 23.81], [0.0, 14.77, 24.46], [2.98, 13.56, 24.44], [1.47, 15.83, 24.48], [4.45, 12.51, 24.51], [4.49, 15.83, 24.49], [1.5, 12.51, 24.52], [0.93, 9.41, 24.65], [3.91, 10.83, 24.71], [5.02, 9.41, 24.66], [2.05, 10.83, 24.72], [5.04, 14.9, 25.98], [2.01, 13.48, 25.94], [0.92, 14.9, 25.98], [3.95, 13.48, 25.93], [4.53, 8.39, 26.12], [1.53, 11.8, 26.21], [1.45, 8.38, 26.07], [4.44, 11.81, 26.19], [5.91, 9.43, 26.21], [3.01, 10.79, 26.3], [5.93, 11.14, 26.61], [3.04, 9.05, 26.56], [0.01, 16.13, 27.06], [2.98, 12.5, 27.09], [1.41, 9.81, 27.78], [2.99, 15.12, 27.32], [1.5, 8.63, 40.57], [0.01, 10.25, 40.91], [0.0, 10.37, 38.64], [1.49, 8.76, 38.4], [1.49, 8.69, 36.2], [0.0, 10.3, 36.38], [0.09, 10.56, 34.21], [1.47, 8.8, 34.0], [1.39, 8.79, 31.82], [0.03, 10.55, 32.03], [5.83, 10.64, 29.91], [1.49, 9.08, 29.71], [1.5, 5.4, 40.57], [0.01, 7.02, 40.91], [0.0, 7.13, 38.64], [1.49, 5.53, 38.4], [1.49, 5.45, 36.2], [0.0, 7.06, 36.38], [5.86, 7.24, 34.18], [1.49, 5.73, 33.92], [1.52, 5.66, 31.67], [5.93, 7.15, 31.95], [0.01, 7.36, 29.54], [1.48, 5.79, 29.43], [1.5, 2.16, 40.57], [0.01, 3.78, 40.91], [0.0, 3.9, 38.64], [1.49, 2.29, 38.4], [1.49, 2.22, 36.2], [0.0, 3.83, 36.38], [0.07, 4.03, 34.18], [1.51, 2.38, 33.93], [1.58, 2.35, 31.66], [0.03, 3.98, 31.88], [5.85, 4.21, 29.7], [1.48, 2.54, 29.63], [1.5, 15.11, 40.57], [0.01, 0.54, 40.91], [0.0, 0.66, 38.64], [1.49, 15.24, 38.4], [1.49, 15.16, 36.2], [0.0, 0.59, 36.38], [5.92, 0.86, 34.18], [1.47, 15.42, 33.94], [1.44, 15.41, 31.69], [0.0, 0.9, 31.94], [5.92, 0.55, 29.56], [1.56, 15.25, 29.49], [1.5, 11.87, 40.57], [0.01, 13.49, 40.91], [0.0, 13.61, 38.64], [1.49, 12.0, 38.4], [1.49, 11.93, 36.2], [0.0, 13.54, 36.38], [5.91, 13.8, 34.2], [1.51, 12.28, 34.0], [1.57, 12.16, 31.82], [5.95, 13.72, 31.96], [0.03, 13.74, 29.79], [1.42, 12.07, 29.59], [4.47, 8.63, 40.57], [2.98, 10.25, 40.91], [2.98, 10.37, 38.64], [4.47, 8.76, 38.4], [4.47, 8.69, 36.2], [2.98, 10.3, 36.38], [2.88, 10.53, 34.2], [4.47, 9.01, 34.02], [4.55, 8.84, 31.84], [2.94, 10.38, 32.01], [3.07, 10.66, 29.87], [4.46, 9.01, 29.65], [4.47, 5.4, 40.57], [2.98, 7.02, 40.91], [2.98, 7.13, 38.64], [4.47, 5.53, 38.4], [4.47, 5.45, 36.2], [2.98, 7.06, 36.38], [3.07, 7.25, 34.2], [4.46, 5.55, 33.89], [4.43, 5.61, 31.65], [2.99, 7.27, 32.01], [3.0, 7.47, 29.85], [4.46, 5.87, 29.34], [4.47, 2.16, 40.57], [2.98, 3.78, 40.91], [2.98, 3.9, 38.64], [4.47, 2.29, 38.4], [4.47, 2.22, 36.2], [2.98, 3.83, 36.38], [2.9, 4.05, 34.18], [4.46, 2.51, 33.92], [4.4, 2.41, 31.64], [2.94, 4.02, 31.91], [3.02, 4.23, 29.53], [4.52, 2.47, 29.5], [4.47, 15.11, 40.57], [2.98, 0.54, 40.91], [2.98, 0.66, 38.64], [4.47, 15.24, 38.4], [4.47, 15.16, 36.2], [2.98, 0.59, 36.38], [3.03, 0.82, 34.19], [4.5, 15.44, 33.89], [4.53, 15.43, 31.65], [2.99, 0.73, 31.96], [3.08, 0.81, 29.62], [4.41, 15.19, 29.42], [4.47, 11.87, 40.57], [2.98, 13.49, 40.91], [2.98, 13.61, 38.64], [4.47, 12.0, 38.4], [4.47, 11.93, 36.2], [2.98, 13.54, 36.38], [3.04, 13.84, 34.19], [4.45, 12.11, 33.99], [4.39, 12.12, 31.82], [2.99, 13.88, 31.96], [2.94, 13.53, 29.67], [4.53, 12.19, 29.55]], "relaxed_positions_A": [[4.5, 1.99, 7.09], [5.93, 5.22, 7.56], [3.0, 4.26, 8.07], [5.94, 7.85, 8.0], [2.96, 0.98, 8.46], [0.03, 3.06, 8.31], [2.97, 2.67, 8.76], [0.03, 1.39, 8.76], [4.45, 3.7, 8.89], [1.46, 0.35, 8.85], [1.52, 3.7, 8.86], [4.5, 0.35, 8.85], [3.91, 5.39, 9.06], [0.95, 6.78, 9.07], [2.05, 5.39, 9.05], [5.01, 6.77, 9.08], [2.05, 2.72, 10.36], [5.03, 1.33, 10.35], [3.91, 2.72, 10.37], [0.93, 1.33, 10.34], [1.52, 4.41, 10.52], [4.48, 7.73, 10.52], [4.45, 4.41, 10.53], [1.47, 7.73, 10.52], [2.98, 5.47, 10.57], [0.0, 6.68, 10.58], [2.98, 7.17, 11.21], [0.0, 4.97, 11.2], [2.98, 3.84, 11.42], [0.0, 0.2, 11.42], [1.49, 6.07, 12.29], [4.47, 6.07, 12.29], [2.98, 1.1, 12.29], [0.0, 2.95, 12.29], [0.0, 0.2, 13.16], [2.98, 3.85, 13.16], [0.0, 4.98, 13.41], [2.98, 7.16, 13.41], [0.0, 6.67, 14.03], [2.98, 5.47, 14.03], [1.47, 7.73, 14.08], [4.45, 4.41, 14.08], [4.48, 7.73, 14.08], [1.51, 4.41, 14.08], [0.93, 1.32, 14.22], [3.9, 2.72, 14.22], [5.03, 1.32, 14.22], [2.05, 2.72, 14.22], [5.03, 6.77, 15.56], [2.05, 5.37, 15.56], [0.93, 6.77, 15.56], [3.9, 5.37, 15.56], [4.48, 0.36, 15.71], [1.51, 3.68, 15.71], [1.47, 0.36, 15.71], [4.45, 3.68, 15.71], [0.0, 1.43, 15.75], [2.98, 2.62, 15.75], [0.0, 3.11, 16.37], [2.98, 0.93, 16.37], [0.0, 7.89, 16.62], [2.98, 4.24, 16.62], [4.47, 2.02, 17.49], [1.49, 2.02, 17.49], [0.0, 5.14, 17.49], [2.98, 7.0, 17.49], [2.98, 4.24, 18.37], [0.0, 7.89, 18.37], [2.98, 0.93, 18.62], [0.0, 3.11, 18.62], [2.98, 2.62, 19.24], [0.0, 1.43, 19.24], [4.45, 3.68, 19.28], [1.47, 0.36, 19.28], [1.51, 3.68, 19.28], [4.48, 0.36, 19.28], [3.9, 5.37, 19.43], [0.93, 6.77, 19.43], [2.05, 5.37, 19.43], [5.03, 6.77, 19.43], [2.05, 2.72, 20.76], [5.03, 1.32, 20.76], [3.9, 2.72, 20.76], [0.93, 1.32, 20.76], [1.51, 4.41, 20.91], [4.48, 7.73, 20.91], [4.45, 4.41, 20.91], [1.47, 7.73, 20.91], [2.98, 5.47, 20.96], [0.0, 6.67, 20.96], [2.98, 7.16, 21.58], [0.0, 4.98, 21.58], [2.98, 3.85, 21.83], [0.0, 0.2, 21.83], [1.49, 6.07, 22.7], [4.47, 6.07, 22.7], [2.98, 1.1, 22.7], [0.0, 2.95, 22.7], [0.0, 0.22, 23.57], [2.97, 3.83, 23.55], [5.96, 4.98, 23.79], [2.98, 7.17, 23.81], [5.96, 6.68, 24.42], [2.98, 5.46, 24.4], [1.47, 7.74, 24.48], [4.45, 4.4, 24.45], [4.49, 7.73, 24.49], [1.51, 4.4, 24.45], [0.94, 1.33, 24.62], [3.9, 2.72, 24.62], [5.02, 1.33, 24.62], [2.06, 2.72, 24.64], [5.04, 6.72, 25.93], [2.04, 5.34, 25.88], [0.93, 6.73, 25.93], [3.93, 5.33, 25.88], [4.5, 0.4, 26.13], [1.55, 3.71, 26.1], [1.48, 0.39, 26.1], [4.43, 3.69, 26.1], [5.93, 1.42, 26.17], [3.04, 2.62, 26.18], [5.93, 3.1, 26.45], [3.04, 1.0, 26.82], [-0.0, 7.77, 27.08], [2.99, 4.24, 27.04], [1.49, 2.14, 27.71], [3.02, 6.81, 27.25], [4.5, 10.08, 7.09], [5.93, 13.31, 7.56], [3.0, 12.35, 8.07], [5.94, 15.95, 8.0], [2.96, 9.08, 8.46], [0.03, 11.16, 8.31], [2.97, 10.76, 8.76], [0.03, 9.48, 8.76], [4.45, 11.79, 8.89], [1.46, 8.45, 8.85], [1.52, 11.79, 8.86], [4.5, 8.44, 8.85], [3.91, 13.48, 9.06], [0.95, 14.87, 9.07], [2.05, 13.48, 9.05], [5.01, 14.87, 9.08], [2.05, 10.81, 10.36], [5.03, 9.42, 10.35], [3.91, 10.81, 10.37], [0.93, 9.42, 10.34], [1.52, 12.5, 10.52], [4.48, 15.83, 10.52], [4.45, 12.5, 10.53], [1.47, 15.82, 10.52], [2.98, 13.56, 10.57], [0.0, 14.77, 10.58], [2.98, 15.26, 11.21], [0.0, 13.06, 11.2], [2.98, 11.93, 11.42], [0.0, 8.3, 11.42], [1.49, 14.16, 12.29], [4.47, 14.16, 12.29], [2.98, 9.19, 12.29], [0.0, 11.04, 12.29], [0.0, 8.29, 13.16], [2.98, 11.94, 13.16], [0.0, 13.07, 13.41], [2.98, 15.25, 13.41], [0.0, 14.76, 14.03], [2.98, 13.57, 14.03], [1.47, 15.82, 14.08], [4.45, 12.5, 14.08], [4.48, 15.82, 14.08], [1.51, 12.5, 14.08], [0.93, 9.41, 14.22], [3.9, 10.82, 14.22], [5.03, 9.41, 14.22], [2.05, 10.82, 14.22], [5.03, 14.86, 15.56], [2.05, 13.46, 15.56], [0.93, 14.86, 15.56], [3.9, 13.46, 15.56], [4.48, 8.45, 15.71], [1.51, 11.78, 15.71], [1.47, 8.45, 15.71], [4.45, 11.78, 15.71], [0.0, 9.52, 15.75], [2.98, 10.71, 15.75], [0.0, 11.21, 16.37], [2.98, 9.03, 16.37], [0.0, 15.99, 16.62], [2.98, 12.34, 16.62], [4.47, 10.12, 17.49], [1.49, 10.12, 17.49], [0.0, 13.24, 17.49], [2.98, 15.09, 17.49], [2.98, 12.34, 18.37], [0.0, 15.99, 18.37], [2.98, 9.03, 18.62], [0.0, 11.21, 18.62], [2.98, 10.71, 19.24], [0.0, 9.52, 19.24], [4.45, 11.78, 19.28], [1.47, 8.45, 19.28], [1.51, 11.78, 19.28], [4.48, 8.45, 19.28], [3.9, 13.46, 19.43], [0.93, 14.86, 19.43], [2.05, 13.46, 19.43], [5.03, 14.86, 19.43], [2.05, 10.82, 20.76], [5.03, 9.41, 20.76], [3.9, 10.82, 20.76], [0.93, 9.41, 20.76], [1.51, 12.5, 20.91], [4.48, 15.82, 20.91], [4.45, 12.5, 20.91], [1.47, 15.82, 20.91], [2.98, 13.57, 20.96], [0.0, 14.76, 20.96], [2.98, 15.25, 21.58], [0.0, 13.07, 21.58], [2.98, 11.94, 21.83], [0.0, 8.29, 21.83], [1.49, 14.16, 22.7], [4.47, 14.16, 22.7], [2.98, 9.19, 22.7], [0.0, 11.04, 22.7], [-0.0, 8.33, 23.59], [2.97, 11.91, 23.62], [5.95, 13.07, 23.85], [2.98, 15.25, 23.82], [0.0, 14.78, 24.46], [2.97, 13.55, 24.44], [1.47, 15.84, 24.49], [4.44, 12.5, 24.53], [4.49, 15.84, 24.49], [1.5, 12.5, 24.53], [0.93, 9.42, 24.71], [3.9, 10.82, 24.76], [5.01, 9.42, 24.71], [2.05, 10.82, 24.77], [5.03, 14.9, 25.98], [2.03, 13.49, 25.94], [0.93, 14.9, 25.98], [3.93, 13.49, 25.94], [4.5, 8.41, 26.16], [1.54, 11.82, 26.24], [1.46, 8.4, 26.13], [4.43, 11.82, 26.21], [5.9, 9.42, 26.27], [3.01, 10.77, 26.35], [5.93, 11.16, 26.59], [3.03, 9.01, 26.78], [0.01, 16.09, 27.07], [2.99, 12.52, 27.12], [1.4, 9.88, 27.82], [2.97, 15.09, 27.35], [1.49, 8.52, 40.59], [0.0, 10.14, 40.94], [0.0, 10.25, 38.66], [1.49, 8.65, 38.42], [1.49, 8.57, 36.22], [-0.0, 10.18, 36.41], [0.05, 10.63, 34.26], [1.5, 8.85, 34.11], [1.35, 8.73, 31.96], [0.0, 10.56, 32.08], [5.83, 10.52, 30.05], [1.38, 9.0, 29.77], [1.49, 5.28, 40.59], [0.0, 6.9, 40.94], [0.0, 7.02, 38.66], [1.49, 5.41, 38.42], [1.49, 5.34, 36.22], [-0.0, 6.95, 36.41], [5.87, 7.24, 34.17], [1.49, 5.67, 33.91], [1.53, 5.58, 31.63], [5.93, 7.03, 31.98], [-0.02, 7.25, 29.5], [1.46, 5.79, 29.31], [1.49, 2.04, 40.59], [0.0, 3.66, 40.94], [0.0, 3.78, 38.66], [1.49, 2.17, 38.42], [1.49, 2.1, 36.22], [-0.0, 3.71, 36.41], [0.02, 4.08, 34.24], [1.49, 2.48, 33.96], [1.54, 2.35, 31.66], [0.02, 3.94, 31.85], [5.81, 4.22, 29.65], [1.47, 2.43, 29.66], [1.49, 14.99, 40.59], [0.0, 0.43, 40.94], [0.0, 0.54, 38.66], [1.49, 15.12, 38.42], [1.49, 15.05, 36.22], [-0.0, 0.47, 36.41], [5.95, 0.9, 34.24], [1.48, 15.49, 33.95], [1.48, 15.44, 31.65], [-0.0, 0.88, 32.0], [5.92, 0.45, 29.5], [1.55, 15.07, 29.44], [1.49, 11.75, 40.59], [0.0, 13.37, 40.94], [0.0, 13.49, 38.66], [1.49, 11.88, 38.42], [1.49, 11.81, 36.22], [-0.0, 13.42, 36.41], [5.95, 13.9, 34.25], [1.48, 12.32, 34.03], [1.6, 12.14, 31.86], [5.95, 13.77, 31.88], [-0.04, 13.68, 29.79], [1.39, 11.95, 29.59], [4.47, 8.52, 40.59], [2.98, 10.14, 40.94], [2.98, 10.25, 38.66], [4.47, 8.65, 38.42], [4.46, 8.57, 36.22], [2.98, 10.18, 36.41], [2.91, 10.6, 34.22], [4.46, 9.02, 34.14], [4.59, 8.72, 32.04], [2.95, 10.34, 32.05], [3.06, 10.5, 29.95], [4.49, 8.88, 29.86], [4.47, 5.28, 40.59], [2.98, 6.9, 40.94], [2.98, 7.02, 38.66], [4.47, 5.41, 38.42], [4.46, 5.34, 36.22], [2.98, 6.95, 36.41], [3.07, 7.23, 34.18], [4.47, 5.56, 33.88], [4.45, 5.51, 31.62], [3.0, 7.17, 32.0], [2.89, 7.51, 29.85], [4.38, 5.9, 29.32], [4.47, 2.04, 40.59], [2.98, 3.66, 40.94], [2.98, 3.78, 38.66], [4.47, 2.17, 38.42], [4.46, 2.1, 36.22], [2.98, 3.71, 36.41], [2.95, 4.09, 34.24], [4.46, 2.5, 33.96], [4.41, 2.36, 31.68], [2.96, 3.96, 31.95], [2.99, 4.26, 29.5], [4.5, 2.43, 29.59], [4.47, 14.99, 40.59], [2.98, 0.43, 40.94], [2.98, 0.54, 38.66], [4.47, 15.12, 38.42], [4.46, 15.05, 36.22], [2.98, 0.47, 36.41], [2.98, 0.91, 34.24], [4.47, 15.48, 33.93], [4.49, 15.44, 31.65], [2.97, 0.78, 31.99], [3.14, 0.7, 29.61], [4.35, 15.06, 29.41], [4.47, 11.75, 40.59], [2.98, 13.37, 40.94], [2.98, 13.49, 38.66], [4.47, 11.88, 38.42], [4.46, 11.81, 36.22], [2.98, 13.42, 36.41], [2.97, 13.91, 34.23], [4.46, 12.25, 34.05], [4.31, 12.15, 31.9], [2.97, 13.92, 32.0], [2.92, 13.34, 29.58], [4.51, 12.06, 29.58]], "largest_force_eV_per_A": 0.113}, "notes_on_the_results": {"warnings": ["The slab of MgB₇ carries a field, by which its levels are put 0.27 eV higher at the interface than in its middle. The values are less sure for that.", "Alone, the slab of MgB₇ has states deep in its gap, as a face that isn't fully reconstructed does. Its bare levels, the dipole and the work may therefore be far from a real surface's, and so may the line-up where the crystals hardly bond.", "Alone, the slab of MgB₇ has rearranged, moving an atom of Mg by 1.7 Å. Its bare levels are that slab's, and the work is measured against it."]}, "run_times": ["structure search with the learned potential PET-MAD and D3 (376 atoms): 1,058 s on 16 vCPUs (AMD EPYC).", "r²SCAN+rVV10 potentials and edges of a bulk crystal in our DFT code (32 atoms): 11 s on 16 vCPUs (Intel Xeon).", "HSE06 band edges of a bulk crystal in our DFT code (32 atoms): 22 s on 16 vCPUs (Intel Xeon).", "r²SCAN+rVV10 relaxation of a slab in our DFT code, 4 runs (120 to 376 atoms): 578 to 4,016 s each on 16 vCPUs (AMD EPYC, Intel Xeon).", "r²SCAN+rVV10 single point of a slab in our DFT code (376 atoms): 520 s on 60 vCPUs (AMD EPYC).", "r²SCAN+rVV10 single point of a slab in our DFT code, 2 runs (120 to 256 atoms): 92 to 346 s each on 16 vCPUs (AMD EPYC, Intel Xeon)."]}